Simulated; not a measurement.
{"material": "P6₃/mmc AuSn(0001) on F-43m BeS(110)", "family": "metals on semiconductors and insulators", "design": {"substrate": "BeS", "film": "AuSn", "fit": 1}, "method": "One abrupt interface between two stoichiometric slabs in vacuum, at 0 K, with the film strained to the substrate. Indices are on the axes of each space group's standard setting. Each crystal was relaxed beforehand in r²SCAN+rVV10 in VASP. The learned potential PET-MAD ranked its faces and endings, and with D3 chose the arrangement, and but for magnetic metals and some other magnets set the film's thinning and inner displacements and each slab's far face, which DFT holds as they are. r²SCAN+rVV10 in our DFT code (PAW, 480 eV, dipole correction) relaxed up to 6 Å on each side of the interface, and the same atoms of each slab alone, for up to three pairs of endings. The values are those of the pair with the highest work of separation less the cost of its two cuts, which is the potential's less what the bare slabs gain in DFT. Band edges are those of the unstrained bulk crystals in HSE06, plus any spin–orbit shift from r²SCAN in VASP, lined up by the atoms' potentials in each slab's middle, and followed to the interface along any field there.", "check_against_measurements": {"summary": "The barriers were compared with published measurements on 249 pairs, whatever face was measured and with a pair's two barriers related by its measured gap, and were 0.45 eV off for electrons and 0.53 for holes (root mean square), with the largest misses on wide gaps. Their differences between two substrates under one metal beat predicting none, though for electrons only narrowly without the gaps of over 5 eV, but those between two metals on one substrate didn't: they were 0.44 eV off against 0.38, though 70% of those measured at 0.2 eV or more had the right sign. The works were compared with those of 62 pairs, mostly from liquid drops on ceramics or glass and then raised by 28% (the median by which the solid metals' calculated surface energies exceed their liquids' measured surface tensions), and were 0.76 J/m² too high on average, most of all on nitrides, SiC and diamond, and their differences were worse than predicting none (1.04 against 0.54 J/m²). The dipole is unchecked. Where two metals' barriers were calculated to differ by 0.65 eV or more, the measured difference was typically a third of that, so a ranking of metals is the calculation's, and may not hold in real contacts. The 25 electron barriers that were calculated at 0.6 eV or less, with 1.5 eV or more for holes, were 0.5 eV too low on average. About a fifth of the library was added after this comparison: most of its magnets, ordered alloys and semimetals, every crystal of over 24 atoms, and those with Pr, Nd or a noble gas. Eleven electron barriers with those metals, seven of them Cr's, were then 0.77 eV off, or 0.43 without Cr on BN, which was 2.2 eV too low. Three more were stopped unfinished.", "properties": {"electron barrier": {"bar": "missed, with an error in a change of substrate of 0.63 eV, against a bar of 0.40 and 1.31 for predicting no change", "least_change_taken_as_resolved": "0.65 eV"}, "hole barrier": {"bar": "missed, with an error in a change of substrate of 0.80 eV, against a bar of 0.40 and 1.71 for predicting no change", "least_change_taken_as_resolved": "0.8 eV"}}, "failed": {"a barrier's change between two metals on one substrate": "an error of 0.44 eV, against a bar of 0.40 and 0.38 for predicting no change", "work of separation": "an error in a change of 1.04 J/m², against a bar of 0.45 and 0.54 for predicting no change"}}, "known_limit": "Against measurements of liquid metals on crystals with a gap, this method's works of separation did worse than predicting no change. They are those of ideal, clean faces, and can be many times the measured ones, above all on diamond, SiC and nitrides. Our DFT code often warns that a k-mesh, which is shifted off Γ, lacks the crystal's symmetry. For 107 bulk crystals with that warning, the HSE06 gaps were within 0.1 eV of VASP's. Its effect on the slabs is untested.", "warnings": ["Nothing tests how far the two crystals would react in time, or whether this interface could be grown. Other faces, endings or oxygen contents can give very different values."], "caution": "Some of these results are doubtful; see the notes after them.", "substrate": {"formula": "BeS", "space_group": "F-43m", "lattice_lengths_A": [4.865, 4.865, 4.865], "face": "(110)", "cells_in_the_ending": 1, "outer_planes_before_relaxing": "BeS, BeS at 1.7 Å", "on_the_relaxed_bare_face": "each element's outermost atom lies at a depth of 0.0 Å for S and 0.5 Å for Be", "hse06_gap_eV": 4.08, "r2scan_rvv10_gap_without_spin_orbit_coupling_eV": 3.53, "spin_orbit_coupling_included": false, "bare_ionisation_energy_eV": 7.18, "bare_electron_affinity_eV": 3.1}, "film": {"formula": "AuSn", "space_group": "P6_3/mmc", "lattice_lengths_A": [4.334, 4.334, 5.586], "face": "(0001)", "cells_in_the_ending": 1, "outer_planes_before_relaxing": "Au, Sn at 1.4 Å, Au at 2.8 Å", "on_the_relaxed_bare_face": "each element's outermost atom lies at a depth of 0.0 Å for Sn and 0.9 Å for Au", "note": "The lattice lengths are the unstrained crystal's, and the bare levels the strained film's.", "bare_work_function_eV": 4.2}, "fit": "8 cells of AuSn(0001) on 8 of BeS(110), with [1-540] along [3-3-2], in 133.9 Å² and 256 atoms; the film is strained by +4.2% and −1.3% in the plane and −0.8% along its normal", "values": {"electron_barrier_eV": 1.82, "hole_barrier_eV": 2.26, "work_of_separation_J_per_m2": 0.1, "shortest_distance_across_A": 2.35, "interface_dipole_eV": -0.71}, "standard_errors": {}, "definitions": {"electron_barrier_eV": "The substrate's conduction edge less the Fermi level.", "hole_barrier_eV": "The Fermi level less the substrate's valence edge.", "work_of_separation_J_per_m2": "The energy to part the interface into two relaxed slabs, with the film still strained.", "shortest_distance_across_A": "The shortest distance between an atom of the substrate and one of the film.", "interface_dipole_eV": "How far joining raises the film's levels against the substrate's, from where a common vacuum level puts them."}, "search": ["the learned potential PET-MAD, with D3's dispersion, relaxed 32 placings of 2 pairs of endings, and has a work of separation of 0.33 J/m² for this one", "BeS ends, before relaxing and in one cell of its face, in BeS, BeS at 1.7 Å", "AuSn ends, before relaxing and in one cell of its face, in Au, Sn at 1.4 Å, Au at 2.8 Å"], "other_endings": ["in the same DFT with AuSn ending in Sn, Au at 1.4 Å, Sn at 2.8 Å, which ranks 0.07 J/m² behind: electron barrier 1.53 eV, hole barrier 2.55 eV, dipole −0.29 eV and work of separation 0.36 J/m², with a bare work function of 4.33 eV for AuSn and Sn–Be nearest across (its joined cell's furthest atom, of Be, moved 0.57 Å)"], "bonding": "shortest distance across 2.35 Å (Au–Be, the film's atom first); contacts within 1.17 times their covalent radii and 0.7 Å of both atoms' shortest: Au–Be 5.2 per nm² at 2.35–2.70 Å, Au–S 4.5 per nm² at 2.37–2.80 Å", "structure": {"cell_A": [[-10.32, -4.865, 0.0], [6.88, -9.729, 0.0], [0.0, 0.0, 44.8]], "symbols": "Be S Be S Be S Be S Be S Be S Be S Be S Be S Be S Be S Be S Be S Be S Be S Be S Be S Be S Be S Be S Be S Be S Be S Be S Be S Be S Be S Be S Be S Be S Be S Be S Be S Be S Be S Be S Be S Be S Be S Be S Be S Be S Be S Be S Be S Be S Be S Be S Be S Be S Be S Be S Be S Be S Be S Be S Be S Be S Be S Be S Be S Be S Be S Be S Be S Be S Be S Be S Be S Be S Be S Be S Be S Be S Be S Be S Be S Be S Be S Be S Be S Be S Be S Be S Be S Be S Be S Be S Sn Au Sn Au Sn Au Sn Au Sn Au Sn Au Sn Au Sn Au Sn Au Sn Au Sn Au Sn Au Sn Au Sn Au Sn Au Sn Au Sn Au Sn Au Sn Au Sn Au Sn Au Sn Au Sn Au Sn Au Sn Au Sn Au Sn Au Sn Au Sn Au Sn Au Sn Au Sn Au Sn Au Sn Au Sn Au Sn Au Sn Au Sn Au Sn Au Sn Au", "substrate_atoms": 176, "positions_from_the_learned_potential_A": [[-6.88, -5.2, 7.19], [1.72, -11.0, 6.7], [1.72, -12.16, 8.45], [-6.88, -3.64, 8.51], [-6.88, -4.87, 10.24], [1.72, -10.95, 10.21], [1.72, -12.16, 11.93], [-6.88, -3.65, 11.93], [-6.88, -4.86, 13.65], [1.72, -10.95, 13.65], [-5.16, -2.43, 15.37], [-6.88, -3.65, 15.37], [-6.88, -4.86, 17.09], [1.72, -10.95, 17.09], [-5.16, -2.43, 18.81], [-6.88, -3.65, 18.81], [-6.88, -4.87, 20.5], [1.72, -10.95, 20.53], [-5.18, -2.49, 22.19], [-6.89, -3.67, 22.25], [-6.78, -5.12, 23.7], [1.71, -10.96, 23.92], [-3.44, -10.07, 7.19], [-1.72, -6.14, 6.7], [-1.72, -7.3, 8.45], [-3.44, -8.51, 8.51], [-3.44, -9.73, 10.24], [-1.72, -6.09, 10.21], [-1.72, -7.3, 11.93], [-3.44, -8.51, 11.93], [-3.44, -9.73, 13.65], [-1.72, -6.08, 13.65], [-1.72, -7.3, 15.37], [-3.44, -8.51, 15.37], [-3.44, -9.73, 17.09], [-1.72, -6.08, 17.09], [-1.72, -7.3, 18.81], [-3.44, -8.51, 18.81], [-3.43, -9.73, 20.5], [-1.72, -6.06, 20.51], [-1.72, -7.3, 22.19], [-3.42, -8.51, 22.22], [-3.44, -9.78, 23.87], [-1.66, -6.12, 23.94], [-3.44, -5.2, 7.19], [-1.72, -1.27, 6.7], [-1.72, -2.43, 8.45], [-3.44, -3.64, 8.51], [-3.44, -4.87, 10.24], [-1.72, -1.22, 10.21], [-1.72, -2.43, 11.93], [-3.44, -3.65, 11.93], [-3.44, -4.86, 13.65], [-1.72, -1.22, 13.65], [-1.72, -2.43, 15.37], [-3.44, -3.65, 15.37], [-3.44, -4.86, 17.09], [-1.72, -1.22, 17.09], [-1.72, -2.43, 18.81], [-3.44, -3.65, 18.81], [-3.43, -4.85, 20.51], [-1.73, -1.21, 20.54], [-1.72, -2.39, 22.28], [-3.42, -3.64, 22.26], [-3.41, -4.94, 23.9], [-1.71, -1.24, 24.07], [-0.0, -10.07, 7.19], [1.72, -6.14, 6.7], [1.72, -7.3, 8.45], [0.0, -8.51, 8.51], [0.0, -9.73, 10.24], [1.72, -6.09, 10.21], [1.72, -7.3, 11.93], [-0.0, -8.51, 11.93], [0.0, -9.73, 13.65], [1.72, -6.08, 13.65], [1.72, -7.3, 15.37], [0.0, -8.51, 15.37], [0.0, -9.73, 17.09], [1.72, -6.08, 17.09], [1.72, -7.3, 18.81], [0.0, -8.51, 18.81], [-0.0, -9.74, 20.5], [1.72, -6.08, 20.55], [1.71, -7.27, 22.29], [-0.01, -8.51, 22.23], [-0.09, -9.88, 23.78], [1.72, -6.08, 24.03], [-0.0, -5.2, 7.19], [-8.6, -6.14, 6.7], [-8.6, -7.3, 8.45], [0.0, -3.64, 8.51], [0.0, -4.87, 10.24], [-8.6, -6.09, 10.21], [-8.6, -7.3, 11.93], [0.0, -3.65, 11.93], [0.0, -4.86, 13.65], [-8.6, -6.08, 13.65], [1.72, -2.43, 15.37], [0.0, -3.65, 15.37], [0.0, -4.86, 17.09], [-8.6, -6.08, 17.09], [1.72, -2.43, 18.81], [0.0, -3.65, 18.81], [0.01, -4.86, 20.5], [-8.61, -6.06, 20.51], [-8.58, -7.26, 22.2], [0.0, -3.6, 22.22], [0.04, -5.11, 23.56], [-8.53, -6.16, 23.99], [-0.0, -0.34, 7.19], [-1.72, -11.0, 6.7], [-1.72, -12.16, 8.45], [-3.44, -13.37, 8.51], [0.0, -0.0, 10.24], [-1.72, -10.95, 10.21], [-1.72, -12.16, 11.93], [-3.44, -13.38, 11.93], [-10.32, -4.86, 13.65], [-1.72, -10.95, 13.65], [-1.72, -12.16, 15.37], [-3.44, -13.38, 15.37], [-10.32, -4.86, 17.09], [-1.72, -10.95, 17.09], [-1.72, -12.16, 18.81], [-3.44, -13.38, 18.81], [6.86, -9.72, 20.51], [-1.72, -10.96, 20.53], [-1.75, -12.18, 22.24], [-3.46, -13.4, 22.27], [-10.26, -4.92, 23.96], [-1.78, -11.07, 23.99], [3.44, -10.07, 7.19], [-5.16, -11.0, 6.7], [-5.16, -12.16, 8.45], [3.44, -8.51, 8.51], [3.44, -9.73, 10.24], [-5.16, -10.95, 10.21], [-5.16, -12.16, 11.93], [3.44, -8.51, 11.93], [3.44, -9.73, 13.65], [-5.16, -10.95, 13.65], [5.16, -7.3, 15.37], [3.44, -8.51, 15.37], [3.44, -9.73, 17.09], [-5.16, -10.95, 17.09], [5.16, -7.3, 18.81], [3.44, -8.51, 18.81], [3.44, -9.72, 20.5], [-5.15, -10.95, 20.52], [-5.16, -12.15, 22.23], [3.44, -8.48, 22.25], [3.47, -10.01, 23.57], [-5.25, -10.82, 23.86], [3.44, -5.2, 7.19], [-5.16, -6.14, 6.7], [-5.16, -7.3, 8.45], [-6.88, -8.51, 8.51], [3.44, -4.87, 10.24], [-5.16, -6.09, 10.21], [-5.16, -7.3, 11.93], [-6.88, -8.51, 11.93], [-6.88, -9.73, 13.65], [-5.16, -6.08, 13.65], [-5.16, -7.3, 15.37], [-6.88, -8.51, 15.37], [-6.88, -9.73, 17.09], [-5.16, -6.08, 17.09], [-5.16, -7.3, 18.81], [-6.88, -8.51, 18.81], [-6.87, -9.73, 20.5], [-5.15, -6.07, 20.53], [-5.13, -7.3, 22.21], [-6.88, -8.46, 22.18], [3.31, -4.79, 23.85], [-5.08, -6.18, 24.04], [-1.67, -10.28, 38.1], [0.8, -9.71, 36.98], [0.27, -12.2, 35.55], [0.81, -9.72, 34.13], [-1.66, -10.29, 32.74], [0.8, -9.72, 31.35], [0.28, -12.2, 30.01], [0.89, -9.69, 28.68], [-1.69, -9.94, 27.43], [1.09, -9.79, 26.01], [-7.26, -4.8, 38.1], [-4.78, -4.24, 36.98], [-5.32, -6.72, 35.55], [-4.77, -4.25, 34.13], [-7.25, -4.82, 32.74], [-4.78, -4.25, 31.35], [-5.46, -6.67, 29.96], [-4.88, -4.26, 28.63], [-7.42, -4.59, 27.12], [-5.01, -4.17, 25.81], [-5.97, -9.06, 38.1], [-3.5, -8.5, 36.98], [-4.03, -10.98, 35.55], [-3.48, -8.51, 34.13], [-5.96, -9.07, 32.74], [-3.49, -8.5, 31.35], [-4.05, -10.98, 30.04], [-3.69, -8.31, 28.64], [-6.07, -9.11, 27.26], [-3.7, -8.57, 25.87], [5.64, -8.45, 38.1], [-2.2, -12.75, 36.98], [-9.62, -5.51, 35.55], [-2.19, -12.77, 34.13], [5.64, -8.46, 32.74], [-2.2, -12.76, 31.35], [-9.62, -5.48, 30.03], [-2.11, -12.5, 28.53], [5.88, -8.79, 27.53], [-2.69, -13.09, 25.61], [0.05, -2.98, 38.1], [-7.79, -7.28, 36.98], [1.99, -4.9, 35.55], [-7.78, -7.29, 34.13], [0.06, -2.99, 32.74], [-7.79, -7.29, 31.35], [2.04, -4.83, 29.93], [-7.89, -7.03, 28.39], [0.06, -3.23, 27.14], [-7.71, -7.99, 25.56], [1.34, -7.24, 38.1], [3.81, -6.67, 36.98], [3.28, -9.16, 35.55], [3.82, -6.68, 34.13], [1.34, -7.25, 32.74], [3.81, -6.68, 31.35], [3.34, -9.15, 30.01], [3.78, -6.71, 28.51], [1.36, -7.22, 27.11], [4.81, -6.93, 26.0], [2.63, -11.49, 38.1], [-1.78, -1.2, 36.98], [-2.31, -3.68, 35.55], [-1.76, -1.21, 34.13], [2.64, -11.5, 32.74], [-1.77, -1.21, 31.35], [-2.27, -3.76, 29.98], [-1.66, -1.46, 28.5], [2.73, -11.62, 27.33], [-2.3, -3.43, 25.68], [-2.96, -6.02, 38.1], [-0.49, -5.46, 36.98], [-1.02, -7.94, 35.55], [-0.48, -5.47, 34.13], [-2.95, -6.03, 32.74], [-0.48, -5.46, 31.35], [-1.04, -7.94, 29.98], [-0.32, -5.57, 28.52], [-2.8, -5.74, 27.3], [-1.02, -8.07, 25.48]], "relaxed_positions_A": [[-6.88, -5.2, 7.19], [1.72, -11.0, 6.7], [1.72, -12.16, 8.45], [-6.88, -3.64, 8.51], [-6.88, -4.87, 10.24], [1.72, -10.95, 10.21], [1.72, -12.16, 11.93], [-6.88, -3.65, 11.93], [-6.88, -4.86, 13.65], [1.72, -10.95, 13.65], [-5.16, -2.43, 15.37], [-6.88, -3.65, 15.37], [-6.88, -4.86, 17.09], [1.72, -10.95, 17.09], [-5.16, -2.43, 18.81], [-6.88, -3.65, 18.81], [-6.88, -4.87, 20.52], [1.72, -10.96, 20.53], [-5.18, -2.5, 22.23], [-6.88, -3.68, 22.28], [-6.78, -5.08, 23.82], [1.7, -10.91, 23.92], [-3.44, -10.07, 7.19], [-1.72, -6.14, 6.7], [-1.72, -7.3, 8.45], [-3.44, -8.51, 8.51], [-3.44, -9.73, 10.24], [-1.72, -6.09, 10.21], [-1.72, -7.3, 11.93], [-3.44, -8.51, 11.93], [-3.44, -9.73, 13.65], [-1.72, -6.08, 13.65], [-1.72, -7.3, 15.37], [-3.44, -8.51, 15.37], [-3.44, -9.73, 17.09], [-1.72, -6.08, 17.09], [-1.72, -7.3, 18.81], [-3.44, -8.51, 18.81], [-3.43, -9.73, 20.53], [-1.71, -6.07, 20.51], [-1.72, -7.3, 22.2], [-3.42, -8.51, 22.24], [-3.43, -9.77, 23.93], [-1.65, -6.13, 23.93], [-3.44, -5.2, 7.19], [-1.72, -1.27, 6.7], [-1.72, -2.43, 8.45], [-3.44, -3.64, 8.51], [-3.44, -4.87, 10.24], [-1.72, -1.22, 10.21], [-1.72, -2.43, 11.93], [-3.44, -3.65, 11.93], [-3.44, -4.86, 13.65], [-1.72, -1.22, 13.65], [-1.72, -2.43, 15.37], [-3.44, -3.65, 15.37], [-3.44, -4.86, 17.09], [-1.72, -1.22, 17.09], [-1.72, -2.43, 18.81], [-3.44, -3.65, 18.81], [-3.43, -4.85, 20.53], [-1.73, -1.21, 20.54], [-1.72, -2.39, 22.3], [-3.42, -3.64, 22.27], [-3.38, -4.93, 23.94], [-1.72, -1.23, 24.07], [-0.0, -10.07, 7.19], [1.72, -6.14, 6.7], [1.72, -7.3, 8.45], [0.0, -8.51, 8.51], [0.0, -9.73, 10.24], [1.72, -6.09, 10.21], [1.72, -7.3, 11.93], [0.0, -8.51, 11.93], [0.0, -9.73, 13.65], [1.72, -6.08, 13.65], [1.72, -7.3, 15.37], [0.0, -8.51, 15.37], [0.0, -9.73, 17.09], [1.72, -6.08, 17.09], [1.72, -7.3, 18.81], [0.0, -8.51, 18.81], [-0.0, -9.74, 20.52], [1.72, -6.08, 20.54], [1.71, -7.27, 22.3], [-0.01, -8.51, 22.23], [-0.11, -9.83, 23.83], [1.73, -6.07, 24.03], [-0.0, -5.2, 7.19], [-8.6, -6.14, 6.7], [-8.6, -7.3, 8.45], [0.0, -3.64, 8.51], [0.0, -4.87, 10.24], [-8.6, -6.09, 10.21], [-8.6, -7.3, 11.93], [0.0, -3.65, 11.93], [0.0, -4.86, 13.65], [-8.6, -6.08, 13.65], [1.72, -2.43, 15.37], [0.0, -3.65, 15.37], [0.0, -4.86, 17.09], [-8.6, -6.08, 17.09], [1.72, -2.43, 18.81], [0.0, -3.65, 18.81], [0.01, -4.86, 20.51], [-8.61, -6.06, 20.51], [-8.57, -7.27, 22.21], [0.01, -3.6, 22.24], [0.05, -5.1, 23.61], [-8.53, -6.16, 23.98], [-0.0, -0.34, 7.19], [-1.72, -11.0, 6.7], [-1.72, -12.16, 8.45], [-3.44, -13.37, 8.51], [0.0, -0.0, 10.24], [-1.72, -10.95, 10.21], [-1.72, -12.16, 11.93], [-3.44, -13.38, 11.93], [-10.32, -4.86, 13.65], [-1.72, -10.95, 13.65], [-1.72, -12.16, 15.37], [-3.44, -13.38, 15.37], [-10.32, -4.86, 17.09], [-1.72, -10.95, 17.09], [-1.72, -12.16, 18.81], [-3.44, -13.38, 18.81], [6.86, -9.72, 20.54], [-1.72, -10.96, 20.53], [-1.75, -12.19, 22.26], [-3.46, -13.4, 22.29], [-10.27, -4.91, 24.03], [-1.78, -11.07, 23.99], [3.44, -10.07, 7.19], [-5.16, -11.0, 6.7], [-5.16, -12.16, 8.45], [3.44, -8.51, 8.51], [3.44, -9.73, 10.24], [-5.16, -10.95, 10.21], [-5.16, -12.16, 11.93], [3.44, -8.51, 11.93], [3.44, -9.73, 13.65], [-5.16, -10.95, 13.65], [5.16, -7.3, 15.37], [3.44, -8.51, 15.37], [3.44, -9.73, 17.09], [-5.16, -10.95, 17.09], [5.16, -7.3, 18.81], [3.44, -8.51, 18.81], [3.44, -9.73, 20.52], [-5.15, -10.95, 20.52], [-5.15, -12.14, 22.25], [3.44, -8.48, 22.25], [3.47, -9.98, 23.6], [-5.24, -10.8, 23.86], [3.44, -5.2, 7.19], [-5.16, -6.14, 6.7], [-5.16, -7.3, 8.45], [-6.88, -8.51, 8.51], [3.44, -4.87, 10.24], [-5.16, -6.09, 10.21], [-5.16, -7.3, 11.93], [-6.88, -8.51, 11.93], [-6.88, -9.73, 13.65], [-5.16, -6.08, 13.65], [-5.16, -7.3, 15.37], [-6.88, -8.51, 15.37], [-6.88, -9.73, 17.09], [-5.16, -6.08, 17.09], [-5.16, -7.3, 18.81], [-6.88, -8.51, 18.81], [-6.87, -9.73, 20.52], [-5.15, -6.07, 20.53], [-5.12, -7.29, 22.24], [-6.87, -8.46, 22.2], [3.33, -4.76, 23.92], [-5.06, -6.16, 24.05], [-1.7, -10.31, 38.12], [0.77, -9.75, 37.0], [0.24, -12.24, 35.57], [0.78, -9.76, 34.15], [-1.7, -10.33, 32.76], [0.77, -9.76, 31.38], [0.28, -12.25, 30.01], [0.94, -9.73, 28.7], [-1.65, -10.02, 27.46], [1.1, -9.79, 26.05], [-7.29, -4.84, 38.12], [-4.82, -4.28, 37.0], [-5.35, -6.76, 35.57], [-4.81, -4.29, 34.15], [-7.29, -4.85, 32.76], [-4.82, -4.29, 31.38], [-5.48, -6.74, 29.95], [-4.89, -4.34, 28.64], [-7.44, -4.67, 27.13], [-5.13, -4.08, 25.82], [-6.0, -9.1, 38.12], [-3.53, -8.54, 37.0], [-4.06, -11.02, 35.57], [-3.52, -8.55, 34.15], [-6.0, -9.11, 32.76], [-3.53, -8.54, 31.38], [-4.06, -11.03, 30.02], [-3.67, -8.39, 28.67], [-6.06, -9.19, 27.19], [-3.69, -8.56, 25.92], [5.61, -8.49, 38.12], [-2.24, -12.79, 37.0], [-9.65, -5.55, 35.57], [-2.23, -12.8, 34.15], [5.61, -8.5, 32.76], [-2.24, -12.8, 31.38], [-9.63, -5.54, 30.02], [-2.11, -12.58, 28.57], [5.84, -8.83, 27.62], [-2.7, -13.1, 25.69], [0.02, -3.02, 38.12], [-7.83, -7.32, 37.0], [1.96, -4.94, 35.57], [-7.82, -7.33, 34.15], [0.02, -3.03, 32.76], [-7.83, -7.33, 31.38], [2.01, -4.87, 29.92], [-7.89, -7.12, 28.39], [0.05, -3.26, 27.12], [-7.73, -7.99, 25.58], [1.31, -7.27, 38.12], [3.78, -6.71, 37.0], [3.25, -9.2, 35.57], [3.79, -6.72, 34.15], [1.31, -7.29, 32.76], [3.78, -6.72, 31.38], [3.34, -9.18, 30.05], [3.79, -6.74, 28.47], [1.36, -7.2, 27.08], [4.95, -7.01, 25.97], [2.6, -11.53, 38.12], [-1.81, -1.24, 37.0], [-2.34, -3.72, 35.57], [-1.8, -1.25, 34.15], [2.6, -11.54, 32.76], [-1.81, -1.25, 31.38], [-2.28, -3.82, 29.96], [-1.68, -1.53, 28.51], [2.7, -11.65, 27.39], [-2.39, -3.47, 25.72], [-2.99, -6.06, 38.12], [-0.52, -5.5, 37.0], [-1.05, -7.98, 35.57], [-0.51, -5.51, 34.15], [-2.99, -6.07, 32.76], [-0.52, -5.5, 31.38], [-1.02, -7.97, 29.97], [-0.35, -5.59, 28.52], [-2.84, -5.8, 27.31], [-1.04, -8.08, 25.53]], "largest_force_eV_per_A": 0.034}, "notes_on_the_results": {"warnings": ["The joined cell has rearranged, moving an atom of Au in AuSn by 2.7 Å, and another search could end elsewhere.", "Alone, the slab of AuSn has rearranged, moving an atom of Au by 3.0 Å. Its bare levels are that slab's, and the work is measured against it."]}, "run_times": ["structure search with the learned potential PET-MAD and D3 (256 atoms): 564 s on 16 vCPUs (Intel Xeon).", "r²SCAN+rVV10 potentials and edges of a bulk crystal in our DFT code (2 atoms): 4 s on 16 vCPUs (AMD EPYC).", "HSE06 band edges of a bulk crystal in our DFT code (2 atoms): 6 s on 16 vCPUs (AMD EPYC).", "r²SCAN+rVV10 relaxation of a slab in our DFT code, 5 runs (80 to 256 atoms): 174 to 1,112 s each on 16 vCPUs (Intel Xeon).", "r²SCAN+rVV10 single point of a slab in our DFT code, 2 runs (256 atoms): 560 to 891 s each on 60 vCPUs (Intel Xeon).", "r²SCAN+rVV10 single point of a slab in our DFT code, 3 runs (80 to 176 atoms): 251 to 604 s each on 16 vCPUs (Intel Xeon)."]}